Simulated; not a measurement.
{"formula": "Ta2Ru5As", "space_group": "Pbam", "property": "Bader charges", "method": {"name": "r²SCAN, with Bader's analysis of the density", "program": "our DFT code", "known_error": "In our tests on over 100 crystals, our DFT code's and VASP's mean charges of an element differed by 0.01 e in the median, and by about 0.3 e at most, in perchlorates, where our DFT code's match a calculation with all the electrons."}, "notes": ["A Bader charge is not an oxidation state: in a salt it's usually smaller, and in an alloy it also counts how the atoms share the space.", "Our own script averages the atoms' charges, and gives any maximum of the density on a bond between two like atoms of a non-metal or metalloid to those atoms.", "Electrons between the atoms, as in an electride, count as an atom's unless the density has a maximum there.", "The values leave out spin–orbit coupling."], "values": {"mean_charges_e": {"Ta": 1.46, "Ru": -0.54, "As": -0.21}, "mean_basin_volumes_Å3": {"Ta": 12.2, "Ru": 15.5, "As": 14.3}}, "structure": {"cell": {"a": 5.421, "b": 10.609, "c": 4.046}, "sites": [["Ta", "4g", 0.1631, 0.1434, 0], ["Ru", "2b", 0, 0, 0.5], ["Ru", "4g", 0.1775, 0.3942, 0], ["Ru", "4h", 0.0825, 0.7492, 0.5], ["As", "2d", 0, 0.5, 0.5]], "relaxed_in": "r²SCAN", "starting_structure": "a guess, made by putting other elements into another crystal's structure, and relaxing or resizing it with learned potentials"}, "ground_state": {"method": "r²SCAN", "program": "our DFT code", "energy_above_hull_meV_per_atom": 0, "magnetic_order": "none"}, "run_times": {"this_property": ["Our DFT code, r²SCAN single point with Bader charges (16 atoms, 378 k-points): 22 s on 16 vCPUs (AMD EPYC)."]}}